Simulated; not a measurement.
{"material": "I4/mmm RbAgO(110) on P-1 HfZrO₄(001) [baddeleyite (001)]", "family": "junctions of semiconductors and insulators", "design": {"substrate": "HfZrO4", "film": "RbAgO", "fit": 1}, "method": "One abrupt interface between two stoichiometric slabs in vacuum, at 0 K, with the film strained to the substrate. Indices are on the axes of each space group's standard setting. Each crystal was relaxed beforehand in r²SCAN+rVV10 in VASP. The learned potential PET-MAD ranked its faces and endings, and with D3 chose the arrangement, and but for magnetic metals and some other magnets set the film's thinning and inner displacements and each slab's far face, which DFT holds as they are. r²SCAN+rVV10 in our DFT code (PAW, 480 eV, dipole correction) relaxed up to 6 Å on each side of the interface, and the same atoms of each slab alone, for up to three pairs of endings. The values are those of the pair with the highest work of separation less the cost of its two cuts, which is the potential's less what the bare slabs gain in DFT. Band edges are those of the unstrained bulk crystals in HSE06, plus any spin–orbit shift from r²SCAN in VASP, lined up by the atoms' potentials in each slab's middle, and followed to the interface along any field there.", "check_against_measurements": {"summary": "The valence offsets were compared with published measurements on 103 pairs, whatever face was measured, and the conduction offsets on 40, many of them derived from measured gaps. They were 0.91 and 0.93 eV off (root mean square). Half of the valence offsets were within 0.38 eV, but 19 missed by over 1 eV, and the worst by 3.9 eV. Sorted afterwards, those with a face that is said to be made neutral by a partly filled plane, or with a warning of a field, did no better than predicting no change, and those with a gap of over 6 eV were about 1.2 eV off. The work and the dipole are unchecked. About a fifth of the library was added after this comparison: most of its magnets, ordered alloys and semimetals, every crystal of over 24 atoms, and those with Pr, Nd or a noble gas.", "properties": {"valence offset": {"bar": "missed, with a mean error in a change of 0.92 eV, against a bar of 0.35 and 1.76 for predicting no change", "least_change_taken_as_resolved": "0.95 eV"}, "conduction offset": {"bar": "missed, with a mean error in a change of 0.70 eV, against a bar of 0.35 and 1.42 for predicting no change", "least_change_taken_as_resolved": "0.95 eV"}}}, "known_limit": "Our DFT code often warns that a k-mesh, which is shifted off Γ, lacks the crystal's symmetry. For 107 bulk crystals with that warning, the HSE06 gaps were within 0.1 eV of VASP's. Its effect on the slabs is untested.", "warnings": ["HfZrO₄ is a small ordered cell, which stands for a crystal whose mixed atoms are usually disordered. Its gap and band edges may differ from a random one's by a few tenths of an eV.", "Nothing tests how far the two crystals would react in time, or whether this interface could be grown. Other faces, endings or oxygen contents can give very different values."], "caution": "Some of these results are doubtful; see the notes after them.", "substrate": {"formula": "HfZrO4", "space_group": "P-1", "lattice_lengths_A": [5.118, 5.194, 5.295], "face": "(001)", "cells_in_the_ending": 1, "outer_planes_before_relaxing": "O, ZrO at 0.8 Å, HfO at 1.6 Å, O₂ at 2.5 Å (the cut goes through a plane of O₂, and leaves it partly filled, with O)", "on_the_relaxed_bare_face": "each element's outermost atom lies at a depth of 0.0 Å for O, 0.9 Å for Zr and 1.2 Å for Hf", "hse06_gap_eV": 5.37, "r2scan_rvv10_gap_without_spin_orbit_coupling_eV": 4.29, "spin_orbit_coupling_included": true, "bare_ionisation_energy_eV": 8.3, "bare_electron_affinity_eV": 2.93}, "film": {"formula": "RbAgO", "space_group": "I4/mmm", "lattice_lengths_A": [9.968, 9.968, 5.746], "face": "(110)", "cells_in_the_ending": 1, "outer_planes_before_relaxing": "Rb₂AgO₂, Ag₂ at 2.2 Å", "on_the_relaxed_bare_face": "each element's outermost atom lies at a depth of 0.0 Å for Rb, 0.3 Å for Ag and 0.3 Å for O", "note": "The lattice lengths are the unstrained crystal's, and the bare levels the strained film's.", "hse06_gap_eV": 2.88, "r2scan_rvv10_gap_without_spin_orbit_coupling_eV": 1.83, "spin_orbit_coupling_included": true, "bare_ionisation_energy_eV": 4.01, "bare_electron_affinity_eV": 1.12}, "fit": "2 cells of RbAgO(110) on 3 of HfZrO₄(001), with [1-11] along [110], in 79.7 Å² and 216 atoms; the film is strained by +3.0% and −4.5% in the plane and +0.7% along its normal", "values": {"valence_offset_eV": 0.58, "conduction_offset_eV": -1.9, "work_of_separation_J_per_m2": 0.74, "shortest_distance_across_A": 2.11, "interface_dipole_eV": -3.71, "alignment": "straddling (type I), with the lower conduction edge in RbAgO and the higher valence edge in RbAgO"}, "standard_errors": {}, "definitions": {"valence_offset_eV": "The film's valence edge less the substrate's.", "conduction_offset_eV": "The film's conduction edge less the substrate's.", "work_of_separation_J_per_m2": "The energy to part the interface into two relaxed slabs, with the film still strained.", "shortest_distance_across_A": "The shortest distance between an atom of the substrate and one of the film.", "interface_dipole_eV": "How far joining raises the film's levels against the substrate's, from where a common vacuum level puts them."}, "search": ["the learned potential PET-MAD, with D3's dispersion, relaxed 32 placings of 2 pairs of endings, and has a work of separation of 0.78 J/m² for this one", "HfZrO₄ ends, before relaxing and in one cell of its face, in O, ZrO at 0.8 Å, HfO at 1.6 Å, O₂ at 2.5 Å (the cut goes through a plane of O₂, and leaves it partly filled, with O)", "RbAgO ends, before relaxing and in one cell of its face, in Rb₂AgO₂, Ag₂ at 2.2 Å", "HfZrO₄'s indices are on its ordered cell's axes, and its (001) is the (001) face of its parent baddeleyite"], "other_endings": ["in the same DFT with HfZrO₄ ending in O, HfO at 0.8 Å, ZrO at 1.5 Å, O₂ at 2.5 Å (the cut goes through a plane of O₂, and leaves it partly filled, with O), which ranks 0.07 J/m² behind: valence offset +1.64 eV, conduction offset −0.85 eV, dipole −2.72 eV and work of separation 0.73 J/m², with a bare ionisation energy of 8.36 eV for HfZrO₄ and O–Hf nearest across (its joined cell's furthest atom, of O, moved 2.31 Å; less sure, for a rearranged joined cell and the start of a reaction or of mixing)"], "bonding": "shortest distance across 2.11 Å (O–Zr, the film's atom first); contacts within 1.17 times their covalent radii and 0.7 Å of both atoms' shortest: O–Zr 2.5 per nm² at 2.11 Å, Ag–O 1.3 per nm² at 2.32 Å, Rb–O 7.5 per nm² at 2.56–3.06 Å, Ag–Zr 1.3 per nm² at 3.26 Å", "structure": {"cell_A": [[5.131, 5.194, 0.0], [-10.224, 5.194, 0.0], [0.0, 0.0, 56.0]], "symbols": "O O Zr Hf O O O O Hf Zr O O O O Zr Hf O O O O Hf Zr O O O O Zr Hf O O O O Hf Zr O O O O Zr Hf O O O O Hf Zr O O O O Zr Hf O O O O Hf Zr O O O O Zr Hf O O O O Hf Zr O O O O Zr Hf O O O O Hf Zr O O O O Zr Hf O O O O Hf Zr O O O O Zr Hf O O O O Hf Zr O O O O Zr Hf O O O O Hf Zr O O O O Zr Hf O O O O Hf Zr O O O O Zr Hf O O O O Hf Zr O O Rb Rb Ag O O Ag Ag O O Ag Rb Rb Rb Rb Ag O O Ag Ag O O Ag Rb Rb Rb Rb Ag O O Ag Ag O O Ag Rb Rb Rb Rb Ag O O Ag Ag O O Ag Rb Rb Rb Rb Ag O O Ag Ag O O Ag Rb Rb Rb Rb Ag O O Ag Ag O O Ag Rb Rb", "substrate_atoms": 144, "positions_from_the_learned_potential_A": [[-2.3, 8.91, 7.39], [0.0, 6.27, 7.73], [-8.67, 5.01, 8.29], [-1.17, 7.67, 8.57], [-4.75, 8.87, 9.05], [-2.74, 6.55, 9.46], [-7.49, 4.0, 9.96], [-0.42, 6.92, 10.5], [-3.84, 8.05, 10.87], [-1.6, 5.45, 11.25], [-5.04, 9.5, 11.62], [-3.19, 6.55, 12.21], [-2.71, 9.05, 12.52], [-0.89, 6.09, 13.21], [-9.4, 5.0, 13.48], [-2.06, 7.6, 13.91], [-5.46, 3.48, 14.19], [-3.62, 6.49, 14.89], [-3.13, 9.14, 15.11], [-1.3, 6.95, 15.81], [-4.69, 8.02, 16.09], [-2.48, 5.43, 16.52], [-5.87, 4.34, 16.79], [-4.06, 6.56, 17.5], [-3.55, 9.05, 17.72], [-1.75, 6.08, 18.43], [-5.14, 4.99, 18.71], [-2.92, 7.59, 19.14], [-6.32, 3.47, 19.41], [-4.48, 6.48, 20.12], [-3.99, 9.13, 20.33], [-2.16, 6.94, 21.04], [-0.44, 8.01, 21.31], [-3.34, 5.42, 21.74], [-6.73, 4.33, 22.02], [-4.9, 6.54, 22.69], [-4.43, 9.04, 22.99], [-2.6, 6.07, 23.65], [-6.0, 5.0, 23.97], [-3.8, 7.54, 24.35], [-2.09, 8.7, 24.66], [-0.22, 6.44, 25.32], [-4.85, 9.12, 25.71], [-2.97, 6.78, 26.25], [-1.39, 8.02, 26.53], [-4.06, 5.4, 27.19], [-7.64, 4.2, 27.52], [-0.26, 7.11, 27.85], [2.81, 3.72, 7.39], [-5.12, 6.27, 7.73], [1.57, 5.01, 8.29], [-6.28, 7.67, 8.57], [0.36, 3.68, 9.05], [-7.86, 6.55, 9.46], [2.75, 4.0, 9.96], [-5.53, 6.92, 10.5], [1.27, 2.86, 10.87], [-6.72, 5.45, 11.25], [0.07, 4.31, 11.62], [-8.31, 6.55, 12.21], [2.39, 3.86, 12.52], [-6.01, 6.09, 13.21], [0.84, 5.0, 13.48], [-7.18, 7.6, 13.91], [-5.45, 8.67, 14.19], [-8.74, 6.49, 14.89], [1.98, 3.94, 15.11], [-6.42, 6.95, 15.81], [0.41, 2.83, 16.09], [-7.6, 5.43, 16.52], [-5.86, 9.54, 16.79], [1.04, 1.37, 17.5], [1.56, 3.86, 17.72], [-6.87, 6.08, 18.43], [-5.13, 10.18, 18.71], [2.19, 2.4, 19.14], [-6.31, 8.66, 19.41], [0.62, 1.28, 20.12], [1.12, 3.93, 20.33], [-7.28, 6.94, 21.04], [-5.55, 8.01, 21.31], [-8.46, 5.42, 21.74], [3.5, 4.33, 22.02], [0.19, 1.35, 22.7], [0.68, 3.86, 22.98], [-7.72, 6.09, 23.61], [4.22, 4.97, 23.94], [1.33, 2.38, 24.32], [3.06, 3.45, 24.61], [-5.35, 6.5, 25.23], [0.3, 3.9, 25.69], [-8.04, 6.78, 26.19], [-6.45, 7.99, 26.52], [-9.2, 5.41, 26.95], [2.64, 4.24, 27.35], [-5.41, 6.85, 27.8], [-2.31, 3.72, 7.39], [-0.01, 1.07, 7.73], [-3.55, 5.01, 8.29], [-1.18, 2.48, 8.57], [-4.76, 3.68, 9.05], [2.37, 6.55, 9.46], [-2.37, 4.0, 9.96], [-0.43, 1.72, 10.5], [-3.85, 2.86, 10.87], [3.52, 5.45, 11.25], [-5.05, 4.31, 11.62], [1.93, 6.55, 12.21], [-2.72, 3.86, 12.52], [-0.9, 0.89, 13.21], [-4.28, 5.0, 13.48], [-2.07, 2.41, 13.91], [-0.34, 3.48, 14.19], [1.5, 6.49, 14.89], [-3.14, 3.94, 15.11], [-1.31, 1.76, 15.81], [-4.7, 2.83, 16.09], [2.64, 5.43, 16.52], [-0.75, 4.34, 16.79], [1.06, 6.56, 17.5], [-3.56, 3.86, 17.72], [3.37, 6.08, 18.43], [-0.02, 4.99, 18.71], [-2.93, 2.4, 19.14], [-1.21, 3.47, 19.41], [0.63, 6.48, 20.12], [-4.0, 3.93, 20.33], [-2.18, 1.75, 21.04], [-0.45, 2.82, 21.31], [1.77, 5.42, 21.74], [-1.62, 4.33, 22.02], [0.2, 6.54, 22.73], [-4.44, 3.84, 23.03], [2.5, 6.07, 23.66], [-0.9, 4.96, 23.97], [-3.82, 2.35, 24.4], [-2.04, 3.39, 24.61], [-0.16, 1.23, 25.26], [-4.86, 3.97, 25.8], [-2.99, 1.62, 26.33], [-1.27, 2.7, 26.47], [0.88, 5.43, 27.12], [-2.17, 4.25, 27.26], [-0.18, 1.6, 27.85], [1.64, 3.34, 48.61], [-5.05, 6.95, 48.61], [-9.39, 5.15, 48.28], [-7.46, 5.84, 48.25], [4.04, 4.46, 48.25], [4.04, 4.42, 46.21], [-7.45, 5.87, 46.2], [4.08, 4.41, 44.16], [-7.47, 5.86, 44.16], [-9.38, 5.13, 44.15], [-4.96, 6.94, 43.97], [1.57, 3.32, 43.97], [-7.39, 5.92, 41.34], [3.99, 4.34, 41.34], [-2.98, 7.73, 41.16], [1.48, 3.26, 41.16], [-4.88, 7.0, 41.16], [-4.89, 6.99, 39.11], [1.49, 3.27, 39.11], [-4.88, 7.0, 37.06], [1.48, 3.26, 37.06], [-2.97, 7.73, 37.06], [3.99, 4.34, 36.88], [-7.39, 5.92, 36.87], [1.56, 3.32, 34.24], [-4.96, 6.94, 34.24], [-9.4, 5.13, 34.29], [-7.48, 5.83, 34.3], [4.03, 4.43, 34.25], [4.03, 4.53, 32.22], [-7.49, 5.75, 32.28], [4.08, 4.55, 30.22], [-7.39, 5.63, 30.3], [-9.34, 5.09, 30.14], [-5.1, 7.16, 30.33], [1.97, 2.92, 29.64], [-6.04, 3.34, 48.61], [-2.51, 1.75, 48.61], [-1.71, 5.15, 48.28], [0.21, 5.84, 48.25], [-3.63, 4.46, 48.25], [-3.64, 4.42, 46.21], [0.23, 5.87, 46.2], [-3.6, 4.41, 44.16], [0.21, 5.86, 44.16], [-1.7, 5.13, 44.15], [-2.41, 1.75, 43.97], [-6.11, 3.32, 43.97], [0.29, 5.92, 41.34], [-3.69, 4.34, 41.34], [-0.43, 2.54, 41.16], [-6.2, 3.26, 41.16], [-2.33, 1.81, 41.16], [-2.34, 1.79, 39.11], [-6.19, 3.27, 39.11], [-2.33, 1.81, 37.06], [-6.2, 3.26, 37.06], [-0.43, 2.54, 37.06], [-3.69, 4.34, 36.88], [0.29, 5.92, 36.87], [-6.11, 3.32, 34.24], [-2.42, 1.75, 34.24], [-1.65, 5.14, 33.44], [0.27, 5.83, 33.36], [-3.57, 4.42, 33.42], [-3.52, 4.63, 31.36], [0.34, 5.44, 31.32], [-3.79, 5.01, 29.26], [0.54, 5.06, 29.19], [-1.6, 5.16, 29.31], [-2.27, 1.67, 29.64], [-6.21, 3.31, 30.0]], "relaxed_positions_A": [[-2.3, 8.91, 7.39], [0.0, 6.27, 7.73], [-8.67, 5.01, 8.29], [-1.17, 7.67, 8.57], [-4.75, 8.87, 9.05], [-2.74, 6.55, 9.46], [-7.49, 4.0, 9.96], [-0.42, 6.92, 10.5], [-3.84, 8.05, 10.87], [-1.6, 5.45, 11.25], [-5.04, 9.5, 11.62], [-3.19, 6.55, 12.21], [-2.71, 9.05, 12.52], [-0.89, 6.09, 13.21], [-9.4, 5.0, 13.48], [-2.06, 7.6, 13.91], [-5.46, 3.48, 14.19], [-3.62, 6.49, 14.89], [-3.13, 9.14, 15.11], [-1.3, 6.95, 15.81], [-4.69, 8.02, 16.09], [-2.48, 5.43, 16.52], [-5.87, 4.34, 16.79], [-4.06, 6.56, 17.5], [-3.55, 9.05, 17.72], [-1.75, 6.08, 18.43], [-5.14, 4.99, 18.71], [-2.92, 7.59, 19.14], [-6.32, 3.47, 19.41], [-4.48, 6.48, 20.12], [-3.99, 9.13, 20.33], [-2.16, 6.94, 21.04], [-0.44, 8.01, 21.31], [-3.34, 5.42, 21.74], [-6.73, 4.33, 22.02], [-4.9, 6.54, 22.69], [-4.43, 9.04, 22.98], [-2.6, 6.07, 23.65], [-6.01, 5.0, 23.96], [-3.8, 7.54, 24.35], [-2.09, 8.69, 24.65], [-0.22, 6.43, 25.32], [-4.84, 9.11, 25.7], [-2.97, 6.78, 26.25], [-1.4, 8.02, 26.53], [-4.06, 5.4, 27.18], [-7.64, 4.2, 27.5], [-0.29, 7.1, 27.85], [2.81, 3.72, 7.39], [-5.12, 6.27, 7.73], [1.57, 5.01, 8.29], [-6.28, 7.67, 8.57], [0.36, 3.68, 9.05], [-7.86, 6.55, 9.46], [2.75, 4.0, 9.96], [-5.53, 6.92, 10.5], [1.27, 2.86, 10.87], [-6.72, 5.45, 11.25], [0.07, 4.31, 11.62], [-8.31, 6.55, 12.21], [2.39, 3.86, 12.52], [-6.01, 6.09, 13.21], [0.84, 5.0, 13.48], [-7.18, 7.6, 13.91], [-5.45, 8.67, 14.19], [-8.74, 6.49, 14.89], [1.98, 3.94, 15.11], [-6.42, 6.95, 15.81], [0.41, 2.83, 16.09], [-7.6, 5.43, 16.52], [-5.86, 9.54, 16.79], [1.04, 1.37, 17.5], [1.56, 3.86, 17.72], [-6.87, 6.08, 18.43], [-5.13, 10.18, 18.71], [2.19, 2.4, 19.14], [-6.31, 8.66, 19.41], [0.62, 1.28, 20.12], [1.12, 3.93, 20.33], [-7.28, 6.94, 21.04], [-5.55, 8.01, 21.31], [-8.46, 5.42, 21.74], [3.5, 4.33, 22.02], [0.19, 1.36, 22.7], [0.69, 3.86, 22.97], [-7.72, 6.08, 23.62], [4.22, 4.97, 23.93], [1.33, 2.39, 24.32], [3.06, 3.44, 24.6], [-5.34, 6.49, 25.23], [0.31, 3.89, 25.69], [-8.03, 6.78, 26.19], [-6.45, 7.99, 26.51], [-9.21, 5.42, 26.94], [2.65, 4.25, 27.33], [-5.39, 6.87, 27.79], [-2.31, 3.72, 7.39], [-0.01, 1.07, 7.73], [-3.55, 5.01, 8.29], [-1.18, 2.48, 8.57], [-4.76, 3.68, 9.05], [2.37, 6.55, 9.46], [-2.37, 4.0, 9.96], [-0.43, 1.72, 10.5], [-3.85, 2.86, 10.87], [3.52, 5.45, 11.25], [-5.05, 4.31, 11.62], [1.93, 6.55, 12.21], [-2.72, 3.86, 12.52], [-0.9, 0.89, 13.21], [-4.28, 5.0, 13.48], [-2.07, 2.41, 13.91], [-0.34, 3.48, 14.19], [1.5, 6.49, 14.89], [-3.14, 3.94, 15.11], [-1.31, 1.76, 15.81], [-4.7, 2.83, 16.09], [2.64, 5.43, 16.52], [-0.75, 4.34, 16.79], [1.06, 6.56, 17.5], [-3.56, 3.86, 17.72], [3.37, 6.08, 18.43], [-0.02, 4.99, 18.71], [-2.93, 2.4, 19.14], [-1.21, 3.47, 19.41], [0.63, 6.48, 20.12], [-4.0, 3.93, 20.33], [-2.18, 1.75, 21.04], [-0.45, 2.82, 21.31], [1.77, 5.42, 21.74], [-1.62, 4.33, 22.02], [0.2, 6.54, 22.73], [-4.44, 3.84, 23.02], [2.5, 6.06, 23.67], [-0.9, 4.97, 23.97], [-3.82, 2.35, 24.4], [-2.04, 3.39, 24.6], [-0.16, 1.23, 25.26], [-4.86, 3.97, 25.79], [-2.99, 1.63, 26.35], [-1.27, 2.7, 26.47], [0.88, 5.43, 27.12], [-2.14, 4.27, 27.25], [-0.17, 1.61, 27.85], [1.64, 3.34, 48.56], [-5.05, 6.94, 48.57], [-9.38, 5.15, 48.23], [-7.46, 5.84, 48.2], [4.05, 4.45, 48.21], [4.05, 4.41, 46.16], [-7.44, 5.86, 46.16], [4.08, 4.4, 44.11], [-7.47, 5.85, 44.11], [-9.37, 5.13, 44.11], [-4.96, 6.94, 43.93], [1.57, 3.32, 43.93], [-7.38, 5.91, 41.3], [3.99, 4.34, 41.3], [-2.97, 7.73, 41.11], [1.48, 3.26, 41.11], [-4.87, 7.0, 41.11], [-4.88, 6.98, 39.06], [1.49, 3.27, 39.06], [-4.87, 7.0, 37.01], [1.48, 3.25, 37.01], [-2.97, 7.72, 37.01], [4.0, 4.34, 36.83], [-7.38, 5.91, 36.83], [1.57, 3.32, 34.2], [-4.96, 6.93, 34.2], [-9.4, 5.12, 34.27], [-7.48, 5.83, 34.29], [4.05, 4.42, 34.25], [4.03, 4.52, 32.21], [-7.48, 5.76, 32.27], [4.06, 4.54, 30.22], [-7.39, 5.65, 30.3], [-9.35, 5.09, 30.19], [-5.08, 7.16, 30.32], [1.96, 2.91, 29.62], [-6.03, 3.34, 48.56], [-2.5, 1.75, 48.57], [-1.71, 5.15, 48.23], [0.22, 5.84, 48.2], [-3.63, 4.45, 48.21], [-3.63, 4.41, 46.16], [0.24, 5.86, 46.16], [-3.6, 4.4, 44.11], [0.21, 5.85, 44.11], [-1.69, 5.13, 44.11], [-2.41, 1.74, 43.93], [-6.11, 3.32, 43.93], [0.3, 5.91, 41.3], [-3.68, 4.34, 41.3], [-0.42, 2.53, 41.11], [-6.2, 3.26, 41.11], [-2.33, 1.8, 41.11], [-2.34, 1.79, 39.06], [-6.18, 3.27, 39.06], [-2.32, 1.8, 37.01], [-6.19, 3.25, 37.01], [-0.42, 2.53, 37.01], [-3.68, 4.34, 36.83], [0.3, 5.91, 36.83], [-6.11, 3.32, 34.2], [-2.41, 1.74, 34.2], [-1.64, 5.13, 33.43], [0.27, 5.82, 33.36], [-3.56, 4.42, 33.42], [-3.5, 4.62, 31.34], [0.34, 5.45, 31.3], [-3.82, 4.98, 29.24], [0.58, 5.07, 29.19], [-1.6, 5.19, 29.31], [-2.27, 1.68, 29.64], [-6.22, 3.33, 29.99]], "largest_force_eV_per_A": 0.033}, "notes_on_the_results": {"warnings": ["HfZrO₄'s bare levels, and so the dipole, are those of its partly filled plane, and may be far from a real surface's. So may the line-up, where the crystals hardly bond."]}, "run_times": ["structure search with the learned potential PET-MAD and D3 (216 atoms): 338 s on 16 vCPUs (Intel Xeon).", "r²SCAN+rVV10 potentials and edges of a bulk crystal in our DFT code, 2 runs (12 atoms): 6 s each on 16 vCPUs (AMD EPYC).", "HSE06 band edges of a bulk crystal in our DFT code, 2 runs (12 atoms): 9 to 18 s each on 16 vCPUs (AMD EPYC).", "r²SCAN+rVV10 relaxation of a slab in our DFT code, 5 runs (72 to 216 atoms): 65 to 1,601 s each on 16 vCPUs (Intel Xeon).", "r²SCAN+rVV10 single point of a slab in our DFT code, 5 runs (72 to 216 atoms): 93 to 555 s each on 16 vCPUs (Intel Xeon)."]}